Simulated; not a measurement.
{"property": "wetting of a surface by a metal: the energies of its first pseudomorphic layers", "metal": "Os", "substrate": "Al(100)", "series": ["Whole layers on Al(100), by the metal", "Whole layers of Os, by the substrate"], "slab": "The slab was cut from the bulk crystal, and its lowest 2 atoms are held. Its cell has 9 atoms.", "method": "Plane-wave PAW DFT, with a dipole correction, a 17×17 k-mesh and 0.15 eV of Gaussian smearing, from which the energies are extrapolated to none. r²SCAN+rVV10 (cutoff 570 eV) chose the structures. PBEsol (420 eV), rev-vdW-DF2 (420 eV) and RPBE (420 eV) relaxed those again wherever they give a value, with no wider search. Each of these has its own lattice constant. In the DFT code each final energy had a search for lower electronic states with collinear spins, which doesn't try every magnetic order. There is no spin–orbit, zero-point or thermal term, and no vibrations were calculated. The free atom is in each method's lowest state, which needn't be the real atom's.", "search": "Each layer has one atom in the face's smallest cell. It was relaxed from each deep hollow of the best stack so far. Each method then relaxed the best again from a shifted start with no symmetry, while the other places may be saddles. The buried layer began as the first, with its atom and the substrate's top one swapped. The face's smallest cell allows nothing with a longer period, such as a slightly denser or looser layer, a dislocation, a ripple, or an alloy or antiferromagnetic order within a layer, any of which could lie lower. The clean face is unreconstructed too, which favours wetting where the real one reconstructs.", "definitions": "A layer's energy is the best stack's with it less the best without it, for each atom, over the unstrained bulk metal. If the first is negative, a whole layer is lower than large islands on this bare surface, so the metal wets it in equilibrium. If it's positive, this pseudomorphic layer alone doesn't wet.", "known_errors": "This method missed our own mark against measurements. In r²SCAN+rVV10 the first layer's sign gave the observed growth in 29 of 35 pairs, and wrongly said 'wets' in 1 and 'does not wet' in 5, while guessing that metals alone are wetted gets 29. Most of the latter misses are cobalt's. Real growth needn't be in equilibrium, and no nitride or carbide was among those pairs. On twelve of their own faces, metals' layers, which should be zero, were within 0.04 eV of it (about 1% of their cohesive energies). The smallest cell can hold a layer that isn't stable. Growing a stack layer by layer can miss a lower one. ", "layers'_energies_over_the_bulk_metal_eV": {"layer 1": {"r²SCAN+rVV10": 1.38, "PBEsol": 1.4, "rev-vdW-DF2": 1.34, "RPBE": 1.17}, "layer 2": {"r²SCAN+rVV10": -0.11, "PBEsol": -0.08, "rev-vdW-DF2": -0.03, "RPBE": -0.06}, "layer 3": {"r²SCAN+rVV10": 0.56, "PBEsol": 0.51, "rev-vdW-DF2": 0.48, "RPBE": 0.47}}, "agreement_on_the_sign": {"layer 1": "all 4 methods agree", "layer 2": "too close to tell, as a value is within 0.04 eV of zero", "layer 3": "all 4 methods agree"}, "first_layer's_change_of_the_surface_energy_J_per_m2": {"r²SCAN+rVV10": 2.77, "PBEsol": 2.78, "rev-vdW-DF2": 2.62, "RPBE": 2.26}, "first_layer's_binding_against_free_atoms_eV": {"r²SCAN+rVV10": 7.18, "PBEsol": 8.06, "rev-vdW-DF2": 7.38, "RPBE": 6.43}, "first_layer_buried_under_the_substrate's_top_layer_over_lying_on_it_eV": {"r²SCAN+rVV10": -1.88, "PBEsol": -1.87, "rev-vdW-DF2": -1.81, "RPBE": -1.66}, "free_atom's_unpaired_electrons": {"r²SCAN+rVV10": 4.0, "PBEsol": 4.0, "rev-vdW-DF2": 4.0, "RPBE": 4.0}, "bulk_metal_cohesive_energy_eV": {"r²SCAN+rVV10": 8.56, "PBEsol": 9.46, "rev-vdW-DF2": 8.71, "RPBE": 7.59}, "in_r²SCAN+rVV10": {"surface_cell_ang": [[2.821, 0.0], [0.0, 2.821]], "bulk_metal": "hcp, with a = 2.731 Å and c = 4.309 Å", "principal_strains_of_the_layers_percent": {"against fcc (100) at the same volume per atom": [4.5, 4.5]}, "clean_slab": {"work_function_eV": 4.38}, "with 1 layer": {"neighbours_beneath_from_the_first_layer_up": ["4 Al at 2.56 Å, and straight above Al at a depth of 3.71 Å"], "Hirshfeld_moments_from_the_first_layer_up_muB": [0.98], "top_layer's_d_band_centre_within_-10_to_8_eV_of_the_Fermi_level_eV": -1.22, "work_function_eV": 5.23, "atoms_ang": ["Al 0.000 0.000 2.000", "Al 1.410 1.410 3.995", "Al 0.000 0.000 5.995", "Al 1.410 1.410 7.983", "Al 0.000 0.000 9.985", "Al 1.410 1.410 11.980", "Al 0.000 0.000 13.962", "Al 1.410 1.410 15.996", "Al 0.000 0.000 18.099", "Os 1.410 1.410 19.703"]}, "with 2 layers": {"neighbours_beneath_from_the_first_layer_up": ["4 Al at 2.67 Å, and straight above Al at a depth of 3.87 Å", "4 Os at 2.58 Å, and straight above Al at a depth of 3.41 Å"], "Hirshfeld_moments_from_the_first_layer_up_muB": [0.14, 0.75], "top_layer's_d_band_centre_within_-10_to_8_eV_of_the_Fermi_level_eV": -1.55, "work_function_eV": 5.32, "atoms_ang": ["Al 0.000 0.000 2.000", "Al 1.410 1.410 3.995", "Al 0.000 0.000 5.998", "Al 1.410 1.410 7.983", "Al 0.000 0.000 9.989", "Al 1.410 1.410 11.984", "Al 0.000 0.000 13.959", "Al 1.410 1.410 15.983", "Al 0.000 0.000 18.076", "Os 1.410 1.410 19.848", "Os 2.821 2.821 21.484"]}, "with 3 layers": {"neighbours_beneath_from_the_first_layer_up": ["4 Al at 2.60 Å, and straight above Al at a depth of 3.76 Å", "4 Os at 2.71 Å, and straight above Al at a depth of 3.51 Å", "4 Os at 2.61 Å, and straight above Os at a depth of 3.52 Å"], "Hirshfeld_moments_from_the_first_layer_up_muB": [-0.03, 0.07, 0.65], "top_layer's_d_band_centre_within_-10_to_8_eV_of_the_Fermi_level_eV": -1.42, "work_function_eV": 5.14, "atoms_ang": ["Al 0.000 0.000 2.000", "Al 1.410 1.410 3.995", "Al 0.000 0.000 5.992", "Al 1.410 1.410 7.978", "Al 0.000 0.000 9.978", "Al 1.410 1.410 11.966", "Al 0.000 0.000 13.947", "Al 1.410 1.410 15.968", "Al 0.000 0.000 18.064", "Os 1.410 1.410 19.731", "Os 2.821 2.821 21.570", "Os 4.232 4.232 23.254"]}, "with the buried layer": {"top_atoms_ang": ["Al 0.000 0.000 13.934", "Al 1.410 1.410 16.008", "Os 0.000 0.000 17.609", "Al 1.410 1.410 19.138"]}}, "run_times": ["r²SCAN+rVV10 relaxation of a bulk metal in the DFT code, 2 runs (1 to 2 atoms): 7 to 18 s each on 8 vCPUs (AMD EPYC).", "r²SCAN+rVV10 relaxation of a clean slab (9 atoms): 28 s on 16 vCPUs (AMD EPYC).", "r²SCAN+rVV10 relaxation of whole layers, with the search for lower states, in the DFT code, 4 runs (10 to 12 atoms): 93 to 272 s each on 8 vCPUs (AMD EPYC).", "r²SCAN+rVV10 relaxation of whole layers from a shifted start, with no symmetry, in the DFT code, 8 runs (10 to 12 atoms): 46 to 465 s each on 8 vCPUs (AMD EPYC).", "PBEsol relaxation of a bulk metal in the DFT code, 2 runs (1 to 2 atoms): 5 to 9 s each on 8 vCPUs (AMD EPYC).", "PBEsol relaxation of a clean slab (9 atoms): 7 s on 16 vCPUs (AMD EPYC).", "PBEsol relaxation of whole layers, with the search for lower states, in the DFT code, 4 runs (10 to 12 atoms): 48 to 142 s each on 8 vCPUs (AMD EPYC).", "PBEsol relaxation of whole layers from a shifted start, with no symmetry, in the DFT code, 4 runs (10 to 12 atoms): 38 to 73 s each on 8 vCPUs (AMD EPYC).", "rev-vdW-DF2 relaxation of a bulk metal in the DFT code, 2 runs (1 to 2 atoms): 6 to 17 s each on 8 vCPUs (AMD EPYC).", "rev-vdW-DF2 relaxation of a clean slab (9 atoms): 8 s on 16 vCPUs (AMD EPYC).", "rev-vdW-DF2 relaxation of whole layers, with the search for lower states, in the DFT code, 4 runs (10 to 12 atoms): 49 to 79 s each on 8 vCPUs (AMD EPYC).", "rev-vdW-DF2 relaxation of whole layers from a shifted start, with no symmetry, in the DFT code, 4 runs (10 to 12 atoms): 48 to 186 s each on 8 vCPUs (AMD EPYC).", "RPBE relaxation of a bulk metal in the DFT code, 2 runs (1 to 2 atoms): 6 to 9 s each on 8 vCPUs (AMD EPYC).", "RPBE relaxation of a clean slab (9 atoms): 6 s on 16 vCPUs (AMD EPYC).", "RPBE relaxation of whole layers, with the search for lower states, in the DFT code, 4 runs (10 to 12 atoms): 40 to 177 s each on 8 vCPUs (AMD EPYC).", "RPBE relaxation of whole layers from a shifted start, with no symmetry, in the DFT code, 4 runs (10 to 12 atoms): 50 to 169 s each on 8 vCPUs (AMD EPYC).", "r²SCAN+rVV10 single point of a clean slab, with the search for lower states, in the DFT code (9 atoms): 38 s on 16 vCPUs (AMD EPYC).", "r²SCAN+rVV10 states of a free atom in the DFT code (1 atoms): 363 s on 8 vCPUs (AMD EPYC).", "PBEsol single point of a clean slab, with the search for lower states, in the DFT code (9 atoms): 17 s on 16 vCPUs (AMD EPYC).", "PBEsol states of a free atom in the DFT code (1 atoms): 23 s on 8 vCPUs (AMD EPYC).", "rev-vdW-DF2 single point of a clean slab, with the search for lower states, in the DFT code (9 atoms): 21 s on 16 vCPUs (AMD EPYC).", "rev-vdW-DF2 states of a free atom in the DFT code (1 atoms): 43 s on 8 vCPUs (AMD EPYC).", "RPBE single point of a clean slab, with the search for lower states, in the DFT code (9 atoms): 20 s on 16 vCPUs (AMD EPYC).", "RPBE states of a free atom in the DFT code (1 atoms): 55 s on 8 vCPUs (AMD EPYC)."]}